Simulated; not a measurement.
{"formula": "CaSi2O5", "space_group": "C2/c", "property": "lattice thermal conductivity", "of": {"temperature_K": 300}, "method": {"name": "the phonons' Boltzmann equation with three-phonon, four-phonon and isotope scattering, and wave-like tunnelling between branches, on forces from r²SCAN", "program": "The DFT code, phono3py 4.13 and FourPhonon 1.3, with our own scripts for the force constants", "known_error": "In our test of r²SCAN near 300 K on 44 crystals that are bonded in three dimensions, it lay typically 13% above single crystals' measured values and 50% above polycrystals', and one in ten was off by a factor of 2."}, "notes": ["The conductivity is a mean over directions, for the perfect lattice as it is at 0 K, whether or not that survives to this temperature.", "The force constants were fitted to the forces in 86 randomly displaced supercells, with Born charges found by perturbation theory with r²SCAN.", "The strongest bonds set the cubic forces' share, which says little of a loosely held atom.", "The carriers' medians are weighted by the heat that each mode carries, and that of the free path needn't be the product of the other two. These medians follow whichever modes still carry the heat, so more scattering can raise them.", "Branches are counted from the lowest at each wavevector.", "The phonons' mesh has 490 wavevectors, and a listed mode's share of the heat is that of all its equivalent wavevectors together. The modes nearest Γ also stand for the longer waves that the mesh misses, so their shares, and those of the lowest frequencies, depend on the mesh.", "Tunnelling between branches is in the conductivity, and is left out of the shares of the heat and of the medians.", "The crystal is taken as perfectly ordered, and any mixing of its elements on one kind of site, as in a solid solution, would usually lower the conductivity, and greatly if their masses differ widely.", "An element's sites are numbered in the order in which the structure lists them.", "Wavevectors q are in the reciprocal axes of the conventional cell.", "The remaining notes are on the crystal's structure and ground state.", "The gap in r²SCAN is typically 20 to 30% too narrow, by our tests."], "structure": {"cell": {"a": 6.355, "b": 8.393, "c": 6.561, "beta": 113.35}, "sites": [["Ca", "4e", 0, 0.3286, 0.25], ["Si", "4a", 0, 0, 0], ["Si", "4e", 0, 0.6858, 0.25], ["O", "4e", 0, 0.0593, 0.25], ["O", "8f", 0.0958, 0.2003, 0.6037], ["O", "8f", 0.1977, 0.4332, 0.9129]], "relaxed_in": "r²SCAN", "starting_structure": "a guess, made by putting other elements into another crystal's structure, and relaxing or resizing it with learned potentials"}, "values": {"conductivity_W_per_m_K": 11, "conductivity_by_axis_W_per_m_K": {"a": 10, "b": 10, "c": 12}, "principal_conductivities_W_per_m_K": [9.8, 10, 14], "isotopically_pure_conductivity_W_per_m_K": 11, "conductivity_in_100_nm_grains_W_per_m_K": 7.5, "conductivity_by_axis_within_one_100_nm_grain_W_per_m_K": {"a": 7.0, "b": 7.2, "c": 7.7}, "frequency_below_which_heat_is_carried_in_100_nm_grains_cm-1": {"50%": 142, "90%": 411}, "percent_of_heat_by_the_lowest_three_branches_in_100_nm_grains": 55, "lattice_thermal_diffusivity_mm2_per_s": 4.3, "isochoric_heat_capacity_MJ_per_m3_K": 2.62, "heat_carriers": {"median_free_path_nm": 33, "median_speed_km_per_s": 4.9, "median_lifetime_ps": 5.9, "percent_of_heat_capacity_that_carries_half_the_heat": 0.88}, "frequency_below_which_heat_is_carried_cm-1": {"50%": 94, "90%": 318}, "percent_of_heat_by_frequency_cm-1": {"0 to 50": 11, "50 to 100": 40, "100 to 150": 16, "150 to 200": 12, "200 to 250": 6, "250 to 300": 4, "300 to 350": 3, "350 to 400": 2, "400 to 450": 1, "450 to 500": 1, "over 500": 5}, "percent_of_heat_by_branch": {"1": 20, "2": 23, "3": 25, "4": 5, "5": 6, "6": 2, "7 to 48": 19}, "modes_that_carry_the_most_heat": [{"branch": 3, "at": "q = (0, 0, 1/7)", "equivalent_wavevectors": 2, "frequency_cm-1": 79, "speed_km_per_s": 9.5, "lifetime_ps": 50, "percent_of_heat": 7.7}, {"branch": 3, "at": "q = (0, 1/5, 0)", "equivalent_wavevectors": 2, "frequency_cm-1": 85, "speed_km_per_s": 11, "lifetime_ps": 19, "percent_of_heat": 4.0}, {"branch": 2, "at": "q = (0, 1/5, 1/7)", "equivalent_wavevectors": 4, "frequency_cm-1": 68, "speed_km_per_s": 6.0, "lifetime_ps": 28, "percent_of_heat": 3.0}, {"branch": 1, "at": "q = (1/7, 0, 0)", "equivalent_wavevectors": 2, "frequency_cm-1": 37, "speed_km_per_s": 4.6, "lifetime_ps": 75, "percent_of_heat": 2.8}, {"branch": 3, "at": "q = (1/7, 0, −1/7)", "equivalent_wavevectors": 2, "frequency_cm-1": 70, "speed_km_per_s": 8.1, "lifetime_ps": 23, "percent_of_heat": 2.7}, {"branch": 2, "at": "q = (1/7, 1/5, −1/7)", "equivalent_wavevectors": 4, "frequency_cm-1": 66, "speed_km_per_s": 6.6, "lifetime_ps": 15, "percent_of_heat": 2.0}, {"branch": 1, "at": "q = (1/7, 0, −1/7)", "equivalent_wavevectors": 2, "frequency_cm-1": 34, "speed_km_per_s": 4.9, "lifetime_ps": 35, "percent_of_heat": 1.6}, {"branch": 3, "at": "q = (1/7, 1/5, −1/7)", "equivalent_wavevectors": 4, "frequency_cm-1": 94, "speed_km_per_s": 7.7, "lifetime_ps": 8.3, "percent_of_heat": 1.5}], "heat_capacity_weighted_anharmonic_linewidth_percent_of_frequency": 1.3, "cubic_forces_at_classical_thermal_displacements_percent_of_harmonic": 12, "four_phonon_percent_of_heat_carrying_phonons_scattering": 4, "tunnelling_percent_of_conductivity": 5}, "ground_state": {"method": "r²SCAN", "program": "dft", "energy_above_hull_meV_per_atom": 61, "magnetic_order": "none"}, "notes_on_the_results": {"notes": ["The direction of the lowest principal value lies 14° from a.", "The conductivity would be 4% higher without four-phonon scattering, and unchanged in the relaxation-time approximation.", "Our own correction for the longest sound waves, which phono3py's mesh samples poorly, gives 15% of the conductivity.", "The grains' walls are taken to scatter every phonon. The conductivity in grains includes 0.58 W/(m K) of tunnelling, which was calculated again with the walls' scattering added to the modes' widths. The values by axis within one grain include tunnelling.", "Tunnelling isn't calculated again for the mean values without four-phonon scattering and with one isotope of each element, but is held at 0.57 W/(m K).", "By the fitted force constants, the lowest optical mode at Γ is 115 cm⁻¹, with 73% of its kinetic energy on Ca and 22% on O (12% on O2); and the lowest mode of the waves that double the cell, at q = (1/2, 1/2, 0), is 97 cm⁻¹, moving the atoms mostly along c, with 49% of its kinetic energy on Ca, 31% on O (16% on O2) and 20% on Si (12% on Si1). A mode can be low because its atoms are heavy, so these shares needn't show which atom is held most loosely.", "A separate calculation of its harmonic spectrum, by frozen waves, found no imaginary mode at its own wavevectors.", "The remaining notes are on the crystal's structure and ground state.", "The crystal's relaxation began in space group P-1 with 16 atoms in the primitive cell, and ended within 0.03 Å of the higher symmetry of space group C2/c."]}, "run_times": {"this_property": ["Drawing of randomly displaced supercells: 2 s on 4 vCPUs (Intel Xeon).", "r²SCAN single point, 60 runs: from 5 s (64 atoms, 2×2×2 k-mesh) to 13 s (80 atoms, 12 k-points) on 16 vCPUs (AMD EPYC), summing to 8.0 min.", "r²SCAN single point, 30 runs: from 10 s (48 atoms, 2×2×2 k-mesh) to 24 s (48 atoms, 12 k-points) on 4 vCPUs (AMD EPYC), summing to 8.4 min.", "r²SCAN DFPT permittivity and Born charges with their ground state (16 atoms, 72 k-points, further k-points of its own for the field's response): 16 s on 16 vCPUs (AMD EPYC).", "phono3py and FourPhonon, phonon Boltzmann transport with three-phonon scattering and randomly sampled four-phonon processes, after a fit of force constants to given forces (16 atoms, 490 three-phonon q-points): 8.9 min on 16 vCPUs (AMD EPYC).", "Together these used 5.2 vCPU-hours."]}}